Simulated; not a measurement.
{"property": "segregation of a dopant, solute or vacancy to a planar fault", "host": "ZnO", "host_structure": "wurtzite", "fault": "I2 stacking fault on (0 0 0 1)", "guest": "I on a site of O, at a charge of +1", "series": ["Guests on sites of O at the I2 stacking fault on (0 0 0 1) in wurtzite ZnO"], "definition": "A segregation energy is that of the cell with the guest at a site, less that with it at the reference, 12.7 Å from the fault's middle. A negative one means that the fault binds the guest. The cell has a uniform background of opposite charge, and no free carriers. The record is for this charge alone, which needn't be the stable one. The fault is polar: in r²SCAN an electron's potential energy steps by −0.168 eV across it, as the height rises towards the cation face. So a positive guest lies 0.168 eV higher anywhere above the fault, until free carriers screen the step. Its energies are shifted to count from the crystal on the other side, with the repeated cell's own field taken out. Every method takes r²SCAN's step, so they agree more than they otherwise would.", "method": "r²SCAN, with plane waves and PAW, in a fixed periodic cell of 240 sites, in which the faults lie 26 Å apart and the guest 11.2 Å from its images. The learned potential PET-MAD, which knows no charge, relaxed 24 starts, with the guest or its neighbours pushed off each site. r²SCAN relaxed every atom, from each ideal site and from a form off it, shaken and without symmetry. The plane waves faded out smoothly about a cutoff of 540 eV, with Gaussian smearing of 0.01 eV, and energies are taken to zero width. The k-mesh was 2×2×1, shifted off Γ. The DFT code's search for lower electronic states ran on each final structure, and included magnetic ones. HSE06 and PBEsol repeated the main sites as single points on r²SCAN's structures, at 510 and 510 eV. The structures were scaled by 0.999 for PBEsol, which brings the pure host to that functional's own volume. There is no spin–orbit coupling, and no vibration or temperature. Neighbours are listed out to 2.40 Å, or to 1.22 times the nearest one's distance if that is more.", "known_errors": "No segregation energy has been checked against a measurement. Wider or longer cells moved ten guests' energies by 0.003 eV (3%) on average, and at most by 0.019. A search with about three times the starts, and harder shakes, changed one of 32 cases drawn at random by over 0.01 eV: an interstitial H, by 0.08. None of those guests had a lone pair.", "segregation_energy_on_the_site_nearest_the_fault's_middle_eV": {"r2SCAN": -0.061, "HSE06": -0.088, "PBEsol": -0.034}, "agreement": "The methods agree on the sign. They span 0.054, or 89% of their mean size.", "sites": [{"height_ang": -0.32, "segregation_energy_eV": {"r2SCAN": -0.061, "HSE06": -0.088, "PBEsol": -0.034}, "r2SCAN": {"without_the_guest": {"stacking": "cubic", "neighbours_ang": "3 Zn at 1.972, 1 Zn at 1.982", "bader_charge_e": -1.28}, "neighbours_ang": "3 Zn at 2.566, 1 Zn at 2.648", "move_off_the_site_ang": 0.12, "bader_charge_e": -0.39, "gap_on_a_mesh_that_misses_the_band_edges_eV": 1.67}}, {"height_ang": 2.3, "segregation_energy_eV": {"r2SCAN": 0.164, "HSE06": 0.162, "PBEsol": 0.161}, "r2SCAN": {"without_the_guest": {"stacking": "cubic", "neighbours_ang": "3 Zn at 1.972, 1 Zn at 1.982", "bader_charge_e": -1.29}, "neighbours_ang": "3 Zn at 2.571, 1 Zn at 2.592", "move_off_the_site_ang": 0.08, "bader_charge_e": -0.4, "gap_on_a_mesh_that_misses_the_band_edges_eV": 1.62}}, {"height_ang": -2.93, "segregation_energy_eV": {"r2SCAN": -0.06}, "r2SCAN": {"without_the_guest": {"stacking": "hexagonal", "neighbours_ang": "3 Zn at 1.972, 1 Zn at 1.977", "bader_charge_e": -1.29}, "neighbours_ang": "3 Zn at 2.568, 1 Zn at 2.647", "move_off_the_site_ang": 0.11, "bader_charge_e": -0.4, "gap_on_a_mesh_that_misses_the_band_edges_eV": 1.69}}, {"height_ang": 4.91, "segregation_energy_eV": {"r2SCAN": 0.246}, "r2SCAN": {"without_the_guest": {"stacking": "hexagonal", "neighbours_ang": "3 Zn at 1.971, 1 Zn at 1.977", "bader_charge_e": -1.29}, "neighbours_ang": "3 Zn at 2.574, 1 Zn at 2.592", "move_off_the_site_ang": 0.06, "bader_charge_e": -0.4, "gap_on_a_mesh_that_misses_the_band_edges_eV": 1.61}}, {"height_ang": -10.75, "segregation_energy_eV": {"r2SCAN": -0.001}, "r2SCAN": {"without_the_guest": {"stacking": "hexagonal", "neighbours_ang": "3 Zn at 1.971, 1 Zn at 1.977", "bader_charge_e": -1.29}, "neighbours_ang": "3 Zn at 2.573, 1 Zn at 2.642", "move_off_the_site_ang": 0.14, "bader_charge_e": -0.4, "gap_on_a_mesh_that_misses_the_band_edges_eV": 1.78}}, {"height_ang": 12.73, "role": "the reference", "stands_at_eV": 0.168, "r2SCAN": {"without_the_guest": {"stacking": "hexagonal", "neighbours_ang": "3 Zn at 1.971, 1 Zn at 1.977", "bader_charge_e": -1.29}, "neighbours_ang": "3 Zn at 2.573, 1 Zn at 2.642", "move_off_the_site_ang": 0.14, "bader_charge_e": -0.4, "gap_on_a_mesh_that_misses_the_band_edges_eV": 1.75}}], "clean_fault_r2SCAN": {"energy_mJ_per_m2": 68.4, "expansion_along_the_normal_ang": 0.025, "volume_for_each_site_ang3": 11.82}, "perfect_crystal_r2SCAN": {"space_group": "P6_3mc (186)", "unstrained_cell_to_which_the_indices_refer": {"a_ang": 3.236, "b_ang": 3.236, "c_ang": 5.212, "alpha": 90.0, "beta": 90.0, "gamma": 120.0}, "bulk_modulus_at_fixed_shape_and_sites_GPa": 150, "unstrained_gap_eV": 1.26}, "structures_r2SCAN": {"about": "The atoms are those nearest the guest, in Å from it, with z along the fault's normal.", "cell_ang": [[9.707, -5.604, 0.0], [0.0, 11.208, 0.0], [-1.618, -0.934, 26.083]], "at_a_height_of_-0.32_ang": ["I 0.000 0.000 0.000", "Zn 2.067 1.193 0.942", "Zn 0.000 -2.387 0.942", "Zn -2.067 1.193 0.942", "Zn 0.000 0.000 -2.648", "O 1.690 -0.976 -2.634", "O 0.000 1.952 -2.634", "O -1.691 -0.976 -2.634", "O 1.680 2.894 0.106", "O 3.347 0.008 0.106", "O -1.667 -2.903 0.106", "O 1.666 -2.903 0.106", "O -3.347 0.008 0.106", "O -1.681 2.894 0.106", "O 1.681 0.970 2.828", "O 0.000 -1.941 2.828", "O -1.681 0.970 2.828"], "at_the_reference": ["I 0.000 0.000 0.000", "Zn -2.063 1.191 0.971", "Zn 0.000 -2.382 0.971", "Zn 2.063 1.191 0.971", "Zn 0.000 0.000 -2.642", "O 1.689 0.975 -2.629", "O 0.000 -1.951 -2.629", "O -1.690 0.975 -2.629", "O 1.685 2.886 0.123", "O 3.342 0.016 0.123", "O -1.657 -2.902 0.123", "O 1.657 -2.902 0.123", "O -3.342 0.016 0.123", "O -1.685 2.886 0.123", "Zn 0.000 0.000 3.361", "O -1.669 0.963 2.845", "O 0.000 -1.927 2.845", "O 1.668 0.963 2.845"]}, "run_times": ["r²SCAN relaxation of the perfect crystal, in the DFT code (4 atoms): 13 s on 8 vCPUs (AMD EPYC).", "r²SCAN relaxation of a fault, with single points of it and of the perfect crystal, in the DFT code, 2 runs (20 to 36 atoms): 61 to 100 s each on 16 vCPUs (AMD EPYC).", "a search of a guest's sites and forms on the learned potential PET-MAD (240 atoms): 224 s on 16 vCPUs (Intel Xeon).", "r²SCAN runs of the wide cell without a guest, in the DFT code, 2 runs (240 atoms): 34 to 207 s each on 16 vCPUs (AMD EPYC).", "r²SCAN relaxation and single point of a guest at one site, in the DFT code, 12 runs (240 atoms): 507 to 1,754 s each on 16 vCPUs (AMD EPYC, Intel Xeon, Intel Xeon Platinum 8488C).", "HSE06 single points on r²SCAN's structures, in the DFT code (240 atoms): 99 s on one H100.", "PBEsol search for the perfect crystal's volume, in the DFT code (4 atoms): 4 s on 8 vCPUs (AMD EPYC).", "PBEsol single points on r²SCAN's structures, in the DFT code, 3 runs (240 atoms): 246 to 1,165 s each on 16 vCPUs (Intel Xeon)."]}